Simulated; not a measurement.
{"subject": "Diffusion of the Al interstitial along the coincidence interface of RuAl(110) with Si-terminated 3C-SiC(111)", "series": ["Interstitials diffusing along the coincidence interface of RuAl(110) with Si-terminated 3C-SiC(111), in which the moving element changes", "Diffusion of the Al interstitial along interfaces of RuAl (CsCl type), in which the liner or cap changes"], "method": "Plane-wave PAW r²SCAN, at a cutoff of 450 eV, with no spin–orbit coupling, zero-point energy, tunnelling or entropy. The periodic cell has 316 sites and one defect, 12.3 Å from its images. Its size is fixed, as are the atoms at its second interface, 12.6 Å away through the RuAl and 10.4 Å on the other side. The perfect crystal's cell has 128 sites, and meshes that are about as dense. The perfect crystal's lowest form was also relaxed in r²SCAN in a cell of 432 sites. That changes its lowest energy by -0.10 eV in r²SCAN, and the segregation energies count from there. PBEsol and RPBE take r²SCAN's change. The perfect crystal's barriers are still the smaller cell's. A learned potential proposed the defect's forms and the hops between them, some of several atoms at once, from 4.5 Å into the RuAl, where heights are negative, to 1.0 Å beyond the interface. An optimiser of ours then relaxed on r²SCAN's forces the forms that might be lowest, and the forms and saddles of the lowest routes, aiming at 0.03 eV/Å, on 3 k-points and with a Gaussian smearing of 0.25 eV. Those runs had no spin. Hops in which atoms pass from site to site in a ring round the cell, or that take an antisite about half its width from the rest of the defect, were left out. Each relaxed hop was traced from end to end, in steps that move no atom by more than about 1 Å, so a short one may have no points but its ends and its top. No frequencies were calculated. Each energy is a single point on 15 k-points, with a search for lower electronic states, extrapolated from a smearing of 0.15 eV. There the program solves a few k-points and interpolates to the rest, and the search's trials take a coarser mesh. The other methods are such single points on r²SCAN's deciding structures, on 15 k-points, scaled to their own volume of RuAl: PBEsol (390 eV, lengths × 0.9975) and RPBE (390 eV, lengths × 1.0131). Lengths, charges and moments are r²SCAN's. A route is a chain of hops that carries the defect on without end, at least partly along the named direction, and its migration barrier is its highest point over that defect's lowest form. Forms with Al on the other element's site, beside an extra atom of that, were sought too, and a barrier counts from one if it's lowest. Hops to them weren't sought systematically, though any that turned up count, and that atom wasn't followed away. The clean interface has the crystal's composition, and a strongly bound defect may mean that a real one doesn't. Each migration barrier counts from the lowest state in its own cell, so where the interface binds the mover it can have a higher one than the crystal and still carry more.", "known_errors": "In random cases without a gap, a second search, twice as hard and on another potential, changed the easiest direction's value by 0.03 eV on average (2% of the mean value), and by over 0.1 eV in 4 of 32, and the other direction's by 0.02 eV on average (1% of the mean value), and by over 0.1 eV in 3 of 32. In tests, mostly of metals' grain boundaries, a new search in a cell of about twice the area changed the easiest direction's value by 0.15 eV on average (8% of the mean value), and by over 0.1 eV in 7 of 12, and the other direction's by 0.13 eV on average (6% of the mean value), and by over 0.1 eV in 3 of 11. One ordered boundary or interface at 0 K isn't a real one, which is more disordered and has many routes. ", "lab_check": "This sort missed its lab check, of activation energies along wires' interfaces. Differences between liners or caps were off by 0.39 eV, or 128% of their measured size. Real liners and caps are often amorphous, and ours are crystals.", "clean_interface": {"method": "r²SCAN", "surface_cells_of_wire_and_partner": [13, 20], "angle_between_their_shortest_lattice_vectors_deg": 16.1, "wire_strain_percent": 0, "partner_principal_strains_percent": [0.8, -1.3], "wire_thickness_A": 12.6, "partner_thickness_A": 10.4, "wire_atoms_in_a_full_layer": 26, "wire_atoms_added_at_the_interface": 0, "wires_outer_layers": [{"atoms": 26, "spacing_from_the_partners_first_layer_A": 2.27}], "pairs_across_the_interface": {"Al-C": {"shortest_A": 3.01}, "Al-Si": {"shortest_A": 2.57, "within_2.78_A": {"pairs_per_nm2": 5.5, "mean_A": 2.66}}, "Ru-C": {"shortest_A": 2.39, "within_2.66_A": {"pairs_per_nm2": 2.4, "mean_A": 2.45}}, "Ru-Si": {"shortest_A": 2.36, "within_3.08_A": {"pairs_per_nm2": 14.7, "mean_A": 2.55}}}, "work_of_separation_J_m2": 3.78, "work_of_parting_one_layer_within_the_wire_J_m2": 4.19, "found_by": "learned potentials' searches over translations and the number of the wire's formula units, with the lowest forms relaxed in r²SCAN. The orientation and termination were chosen, and the interface was kept sharp."}, "doubts": ["Some of these results are doubtful; see the notes after them."], "in_the_perfect_crystal": [{"defect": "the Al interstitial", "searched": {"PET-MAD": {"starts": 105, "forms": 3, "paths": 252}, "r²SCAN": {"forms": 2, "paths": 1, "further_tops_looked_at": 9}}, "forms": [{"form": "A", "antisites": ["Al on Ru"], "atoms_between_sites": ["Ru", "Ru"], "Al_atom_farthest_off_a_site": {"neighbours_A": {"Ru": [2.23, 2.41], "Al": [2.54, 2.54, 2.54, 2.54]}, "next_atom_beyond_those_A": 2.9, "Voronoi_volume_A3": 13.3, "from_the_nearest_Al_site_A": 2.28, "Bader_charge_e": 1.49}, "host_atoms_well_off_their_sites": 3, "over_the_lowest_form_eV": {"r²SCAN": 0.0}}, {"form": "B", "atoms_between_sites": ["Al", "Al"], "Al_atom_farthest_off_a_site": {"neighbours_A": {"Al": [2.16, 2.49, 2.49], "Ru": [2.22, 2.22, 2.68, 2.68, 2.68, 2.68]}, "next_atom_beyond_those_A": 3.15, "Voronoi_volume_A3": 11.6, "from_the_nearest_Al_site_A": 1.13}, "host_atoms_well_off_their_sites": 2, "over_the_lowest_form_eV": {"r²SCAN": 0.44}}], "main_hops": [{"hop": 1, "between_forms": ["A", "B"], "atoms_that_move_A": [["Al", 1.31], ["Ru", 1.29], ["Ru", 0.9], ["Al", 0.81]], "Al_at_the_top": {"neighbours_A": {"Ru": [2.24, 2.28, 2.66, 2.66], "Al": [2.24, 2.48, 2.48, 2.77]}, "next_atom_beyond_those_A": 3.03, "Voronoi_volume_A3": 12.2, "moment_muB": 0.01}, "top_over_its_two_ends_eV": {"r²SCAN": [0.53, 0.1]}, "top_over_the_lowest_form_eV": {"r²SCAN": 0.53}}], "lowest_route_in_any_direction": {"hops_in_a_repeat": 2, "repeat_A": 4.21, "highest_hop": 1, "migration_barrier_eV": {"r²SCAN": 0.53, "PBEsol": 0.33, "RPBE": 0.38}}}], "at_the_interface": [{"defect": "the Al interstitial", "searched": {"PET-MAD": {"starts": 396, "forms": 77, "paths": 804}, "r²SCAN": {"forms": 18, "paths": 12, "further_tops_looked_at": 7}}, "forms": [{"form": "A", "antisites": ["Al on Ru"], "atoms_between_sites": ["Ru"], "Al_atom_farthest_off_a_site": {"height_A": -1.49, "neighbours_A": {"Ru": [2.28, 2.51, 2.64, 2.87, 2.88], "Al": [2.54, 2.57, 2.62, 2.62], "Si": [2.92]}, "next_atom_beyond_those_A": 3.15, "Voronoi_volume_A3": 13.9, "from_the_nearest_Al_site_A": 2.28, "Bader_charge_e": 1.7, "moment_muB": -0.0}, "host_atoms_well_off_their_sites": 2, "over_the_lowest_form_eV": {"r²SCAN": 0.0}}, {"form": "B", "antisites": ["Al on Ru"], "atoms_between_sites": ["Ru"], "Al_atom_farthest_off_a_site": {"height_A": -1.59, "neighbours_A": {"Ru": [2.22, 2.42, 2.83, 2.84, 2.85], "Al": [2.51, 2.54, 2.55, 2.58]}, "next_atom_beyond_those_A": 2.93, "Voronoi_volume_A3": 13.5, "from_the_nearest_Al_site_A": 2.19, "Bader_charge_e": 1.69, "moment_muB": -0.0}, "host_atoms_well_off_their_sites": 2, "over_the_lowest_form_eV": {"r²SCAN": 0.35}}, {"form": "C", "antisites": ["Al on Ru"], "atoms_between_sites": ["Ru"], "Al_atom_farthest_off_a_site": {"height_A": -1.56, "neighbours_A": {"Ru": [2.25, 2.45, 2.72, 2.84, 2.85], "Al": [2.54, 2.54, 2.59, 2.64]}, "next_atom_beyond_those_A": 2.99, "Voronoi_volume_A3": 13.9, "from_the_nearest_Al_site_A": 2.29, "Bader_charge_e": 1.69, "moment_muB": -0.0}, "host_atoms_well_off_their_sites": 2, "over_the_lowest_form_eV": {"r²SCAN": 0.88}}, {"form": "D", "antisites": ["Al on Ru"], "atoms_between_sites": ["Ru"], "Al_atom_farthest_off_a_site": {"height_A": -1.58, "neighbours_A": {"Ru": [2.24, 2.44, 2.72, 2.82, 2.84], "Al": [2.53, 2.53, 2.59, 2.64]}, "next_atom_beyond_those_A": 3.0, "Voronoi_volume_A3": 13.8, "from_the_nearest_Al_site_A": 2.29, "Bader_charge_e": 1.7, "moment_muB": -0.0}, "host_atoms_well_off_their_sites": 2, "over_the_lowest_form_eV": {"r²SCAN": 0.94}}, {"form": "E", "antisites": ["Al on Ru"], "atoms_between_sites": ["Ru"], "Al_atom_farthest_off_a_site": {"height_A": -1.42, "neighbours_A": {"Ru": [2.27, 2.48, 2.76, 2.87], "Al": [2.57, 2.58, 2.59, 2.62], "Si": [2.73]}, "next_atom_beyond_those_A": 3.03, "Voronoi_volume_A3": 13.9, "from_the_nearest_Al_site_A": 2.2, "Bader_charge_e": 1.62, "moment_muB": 0.0}, "host_atoms_well_off_their_sites": 2, "over_the_lowest_form_eV": {"r²SCAN": 0.96}}, {"form": "F", "antisites": ["Al on Ru"], "atoms_between_sites": ["Ru"], "Al_atom_farthest_off_a_site": {"height_A": -1.52, "neighbours_A": {"Ru": [2.22, 2.41, 2.72, 2.96, 3.01], "Al": [2.53, 2.54, 2.54, 2.57], "Si": [2.96]}, "next_atom_beyond_those_A": 3.33, "Voronoi_volume_A3": 13.8, "from_the_nearest_Al_site_A": 2.18, "Bader_charge_e": 1.71, "moment_muB": -0.0}, "host_atoms_well_off_their_sites": 2, "over_the_lowest_form_eV": {"r²SCAN": 1.15}}, {"form": "G", "atoms_between_sites": ["Al", "Ru"], "Al_atom_farthest_off_a_site": {"height_A": -1.61, "neighbours_A": {"Ru": [2.2, 2.35, 2.69], "Al": [2.41, 2.45, 2.64, 2.71]}, "next_atom_beyond_those_A": 2.87, "Voronoi_volume_A3": 13.8, "from_the_nearest_Al_site_A": 1.99, "Bader_charge_e": 1.67, "moment_muB": -0.0}, "host_atoms_well_off_their_sites": 2, "over_the_lowest_form_eV": {"r²SCAN": 1.17}}, {"form": "H", "antisites": ["Al on Ru"], "atoms_between_sites": ["Ru"], "Al_atom_farthest_off_a_site": {"height_A": -1.4, "neighbours_A": {"Ru": [2.34, 2.6, 2.73, 2.87, 2.88], "Al": [2.57, 2.61, 2.64, 2.73, 2.95], "Si": [3.0]}, "next_atom_beyond_those_A": 3.15, "Voronoi_volume_A3": 14.5, "from_the_nearest_Al_site_A": 2.38, "Bader_charge_e": 1.59, "moment_muB": -0.0}, "host_atoms_well_off_their_sites": 2, "over_the_lowest_form_eV": {"r²SCAN": 1.33}}, {"form": "I", "atoms_between_sites": ["Al"], "Al_atom_farthest_off_a_site": {"height_A": -0.01, "neighbours_A": {"C": [1.87], "Ru": [2.18, 2.28], "Si": [2.29, 2.31, 2.39], "Al": [2.35]}, "next_atom_beyond_those_A": 3.12, "Voronoi_volume_A3": 11.3, "from_the_nearest_Al_site_A": 1.95, "Bader_charge_e": 2.05, "moment_muB": -0.0}, "host_atoms_well_off_their_sites": 1, "over_the_lowest_form_eV": {"r²SCAN": 1.66}}, {"form": "J", "atoms_between_sites": ["Al", "Ru"], "Al_atom_farthest_off_a_site": {"height_A": -1.54, "neighbours_A": {"Ru": [2.34, 2.49, 2.74, 2.79, 2.82], "Al": [2.54, 2.57, 2.65, 2.66], "Si": [3.0]}, "next_atom_beyond_those_A": 3.06, "Voronoi_volume_A3": 14.1, "from_the_nearest_Al_site_A": 2.19, "Bader_charge_e": 1.62, "moment_muB": -0.0}, "host_atoms_well_off_their_sites": 2, "over_the_lowest_form_eV": {"r²SCAN": 1.67}}, {"form": "K", "atoms_between_sites": ["Al", "Ru"], "Al_atom_farthest_off_a_site": {"height_A": -1.69, "neighbours_A": {"Ru": [2.18, 2.35], "Al": [2.49, 2.51, 2.53, 2.53]}, "next_atom_beyond_those_A": 2.8, "Voronoi_volume_A3": 13.4, "from_the_nearest_Al_site_A": 2.06, "Bader_charge_e": 1.73, "moment_muB": -0.0}, "host_atoms_well_off_their_sites": 2, "over_the_lowest_form_eV": {"r²SCAN": 2.01}}, {"form": "L", "atoms_between_sites": ["Al", "Ru"], "Al_atom_farthest_off_a_site": {"height_A": -1.57, "neighbours_A": {"Ru": [2.25, 2.49, 2.59, 2.77], "Al": [2.4, 2.56, 2.59, 2.68, 2.95, 3.02], "Si": [2.85]}, "next_atom_beyond_those_A": 3.57, "Voronoi_volume_A3": 13.2, "from_the_nearest_Al_site_A": 1.91, "Bader_charge_e": 1.66, "moment_muB": -0.0}, "host_atoms_well_off_their_sites": 2, "over_the_lowest_form_eV": {"r²SCAN": 2.01}}], "main_hops": [{"hop": 1, "between_forms": ["G", "I"], "atoms_that_move_A": [["Al", 2.87], ["Al", 1.97], ["Ru", 1.26]], "Al_at_the_top": {"height_A": -0.6, "neighbours_A": {"Ru": [2.19, 2.58, 2.62], "Al": [2.33, 2.42], "Si": [2.38, 2.59], "C": [2.69]}, "next_atom_beyond_those_A": 3.04, "Voronoi_volume_A3": 12.9, "moment_muB": -0.0}, "top_over_its_two_ends_eV": {"r²SCAN": [1.4, 0.91]}, "top_over_the_lowest_form_eV": {"r²SCAN": 2.57}}, {"hop": 2, "between_forms": ["F", "B"], "atoms_that_move_A": [["Al", 2.99], ["Ru", 1.61], ["Ru", 1.57]], "Al_at_the_top": {"height_A": -1.83, "neighbours_A": {"Al": [2.24, 2.56, 2.56], "Ru": [2.31, 2.33, 2.76, 2.84]}, "next_atom_beyond_those_A": 2.94, "Voronoi_volume_A3": 14.3, "moment_muB": -0.0}, "top_over_its_two_ends_eV": {"r²SCAN": [1.45, 2.24]}, "top_over_the_lowest_form_eV": {"r²SCAN": 2.59}}, {"hop": 3, "between_forms": ["J", "K"], "atoms_that_move_A": [["Ru", 2.54], ["Al", 0.86]], "Ru_at_the_top": {"height_A": -0.25, "neighbours_A": {"C": [2.18], "Al": [2.19, 2.42, 2.55], "Si": [2.25, 2.36, 2.7]}, "next_atom_beyond_those_A": 3.06, "Voronoi_volume_A3": 13.0}, "top_over_its_two_ends_eV": {"r²SCAN": [0.97, 0.63]}, "top_over_the_lowest_form_eV": {"r²SCAN": 2.64}}, {"hop": 4, "between_forms": ["J", "L"], "atoms_that_move_A": [["Ru", 2.19]], "Ru_at_the_top": {"height_A": -0.25, "neighbours_A": {"C": [2.19], "Al": [2.19, 2.42, 2.55], "Si": [2.25, 2.36, 2.71]}, "next_atom_beyond_those_A": 3.07, "Voronoi_volume_A3": 13.0}, "top_over_its_two_ends_eV": {"r²SCAN": [0.97, 0.63]}, "top_over_the_lowest_form_eV": {"r²SCAN": 2.64}}], "lowest_route_along_[001]": {"hops_in_a_repeat": 12, "repeat_A": {"[001]": 23.86, "[1-10]": 4.22}, "highest_hop": 4, "migration_barrier_eV": {"r²SCAN": 2.64, "PBEsol": 2.53, "RPBE": 2.38}}, "lowest_route_along_[1-10]": {"hops_in_a_repeat": 12, "repeat_A": {"[001]": 23.86, "[1-10]": 4.22}, "highest_hop": 4, "migration_barrier_eV": {"r²SCAN": 2.64, "PBEsol": 2.53, "RPBE": 2.38}}}], "result": {"in the perfect crystal": {"migration_barrier_eV": {"r²SCAN": 0.53, "PBEsol": 0.33, "RPBE": 0.38}}, "along [001]": {"migration_barrier_eV": {"r²SCAN": 2.64, "PBEsol": 2.53, "RPBE": 2.38}}, "along [1-10]": {"migration_barrier_eV": {"r²SCAN": 2.64, "PBEsol": 2.53, "RPBE": 2.38}}, "segregation_energy_eV_negative_if_bound": {"r²SCAN": -3.2, "PBEsol": -3.48, "RPBE": -3.22}, "easiest_top_over_the_lowest_state_in_the_perfect_crystal_eV": {"r²SCAN": -0.56, "PBEsol": -0.95, "RPBE": -0.84}, "easiest_direction_less_the_perfect_crystal_eV": {"r²SCAN": 2.11, "PBEsol": 2.2, "RPBE": 2.0}, "agreement": "The methods agree on the sign. In r²SCAN, PBEsol and RPBE the migration barrier is higher along the interface. They span 0.20 eV, or 9% of the largest.", "with_the_segregation_energy_counted": {"about": "That difference plus the segregation energy is the change in the activation energy of the flux that this defect carries, while it's dilute and in equilibrium with the perfect crystal. A strongly bound one soon fills its sites, and then gains less. Another defect may carry more.", "easiest_direction_less_the_perfect_crystal_eV": {"r²SCAN": -1.09, "PBEsol": -1.28, "RPBE": -1.22}, "agreement": "The methods agree on the sign. In r²SCAN, PBEsol and RPBE that flux has a lower activation energy along the interface. They span 0.19 eV, or 15% of the largest."}, "log10_rates": {"about": "The common logarithm of (kT/h) exp(−E/kT), per second, with that migration barrier as E. The prefactor is assumed, and entropies and correlation are left out, so it may be off by a few powers of ten. It's for a defect that is already there.", "at_100_C": {"easiest direction": {"r²SCAN": -22.8, "PBEsol": -21.3, "RPBE": -19.3, "spread": 3.5}, "perfect crystal": {"r²SCAN": 5.7, "PBEsol": 8.4, "RPBE": 7.8, "spread": 2.7}}, "at_400_C": {"easiest direction": {"r²SCAN": -6.6, "PBEsol": -5.8, "RPBE": -4.7, "spread": 1.9}, "perfect crystal": {"r²SCAN": 9.2, "PBEsol": 10.7, "RPBE": 10.3, "spread": 1.5}}}}, "structures": {"of": "the Al interstitial, at the interface, relaxed in r²SCAN", "cell_A": [[-8.9482, 8.4365, 0.0], [-5.9655, -12.6547, 0.0], [-0.5415, -0.1772, 22.9711]], "interface_at_z_A": 11.49, "symbols": "Ru Ru Ru Ru Ru Ru Ru Ru Ru Ru Ru Ru Ru Si Si Si Si Si Si Si Si Si Si Si Si Si Si Si Si Si Si Si Si C C C C C C C C C C C C C C C C C C C C Al Al Al Al Al Al Al Al Al Al Al Al Al Ru Ru Ru Ru Ru Ru Ru Ru Ru Ru Ru Ru Ru Ru Ru Ru Ru Ru Ru Ru Ru Ru Ru Ru Ru Ru Ru Ru Ru Ru Ru Ru Ru Ru Ru Ru Ru Ru Ru Ru Ru Ru Ru Ru Ru Ru Ru Ru Ru Ru Ru Ru Ru Ru Ru Ru Ru Ru Ru Ru Ru Ru Ru Ru Ru Si Si Si Si Si Si Si Si Si Si Si Si Si Si Si Si Si Si Si Si C C C C C C C C C C C C C C C C C C C C Si Si Si Si Si Si Si Si Si Si Si Si Si Si Si Si Si Si Si Si C C C C C C C C C C C C C C C C C C C C Si Si Si Si Si Si Si Si Si Si Si Si Si Si Si Si Si Si Si Si C C C C C C C C C C C C C C C C C C C C Al Al Al Al Al Al Al Al Al Al Al Al Al Al Al Al Al Al Al Al Al Al Al Al Al Al Al Al Al Al Al Al Al Al Al Al Al Al Al Al Al Al Al Al Al Al Al Al Al Al Al Al Al Al Al Al Al Al Al Al Al Al Al Al Al Al", "lowest_form_A": [[2.56, -0.13, 22.76], [2.34, 4.07, 22.87], [5.43, -4.34, 22.7], [5.54, -0.12, 22.68], [5.48, 4.14, 22.74], [5.53, 8.17, 22.89], [8.44, -4.4, 22.74], [8.53, -0.26, 22.64], [8.54, 4.11, 22.5], [8.48, 8.36, 22.82], [11.59, -0.19, 22.7], [11.43, 4.07, 22.62], [-0.46, -0.21, 22.61], [4.41, 6.72, 20.15], [10.4, -2.6, 20.2], [5.14, 9.6, 20.2], [11.1, 0.33, 20.18], [8.13, -0.46, 20.19], [-0.07, -0.06, 20.18], [11.87, 3.26, 20.25], [8.86, 2.47, 20.21], [5.89, 1.64, 20.21], [9.65, -5.54, 20.23], [6.62, -6.36, 20.2], [9.64, 5.47, 20.21], [6.62, 4.6, 20.21], [3.66, 3.75, 20.2], [7.4, -3.44, 20.25], [4.38, -4.24, 20.2], [7.38, 7.55, 20.23], [5.14, -1.35, 20.23], [2.13, -2.16, 20.19], [2.94, 0.76, 20.23], [11.64, -1.34, 20.79], [8.68, -2.14, 20.94], [12.36, 1.54, 20.82], [9.38, 0.8, 20.83], [6.4, -0.06, 20.77], [13.06, 4.59, 20.89], [10.1, 3.76, 20.86], [7.15, 2.91, 20.88], [4.17, 2.05, 20.76], [7.91, -5.15, 20.81], [10.87, 6.75, 20.86], [7.9, 5.81, 20.84], [4.9, 5.03, 20.8], [1.95, 4.15, 20.78], [5.67, -3.04, 20.84], [8.62, 8.82, 20.77], [5.66, 7.93, 20.79], [3.4, -0.95, 20.83], [6.34, 10.91, 20.83], [1.18, 1.15, 20.88], [4.0, 2.0, 22.81], [3.91, 6.07, 22.73], [6.94, -2.29, 22.86], [7.03, 1.98, 22.83], [7.07, 6.16, 22.79], [6.97, 10.38, 22.79], [9.92, -2.25, 22.89], [9.95, 1.86, 22.8], [10.06, 6.24, 22.85], [3.98, -2.22, 22.8], [12.89, 1.96, 22.82], [7.03, -6.48, 22.89], [0.99, 1.92, 22.87], [3.04, 2.15, 1.87], [3.04, 6.3, 1.89], [6.0, -2.06, 1.88], [6.04, 2.12, 1.85], [6.01, 6.38, 1.81], [6.02, 10.52, 1.82], [8.99, -2.1, 1.92], [9.02, 2.12, 1.83], [9.03, 6.33, 1.85], [3.05, -2.1, 1.88], [11.97, 2.14, 1.85], [12.01, 6.3, 1.9], [9.0, -6.34, 1.9], [3.03, 4.22, 4.0], [11.93, -0.01, 3.97], [6.02, 0.01, 3.96], [6.02, 4.22, 3.97], [6.0, 8.43, 3.99], [0.05, -0.02, 3.98], [9.0, 0.01, 3.95], [9.0, 4.21, 3.95], [9.02, 8.42, 3.98], [3.02, -0.0, 3.98], [11.98, 4.2, 3.96], [6.03, -4.23, 3.98], [8.97, -4.24, 4.0], [3.0, 6.32, 6.11], [11.96, 2.08, 6.12], [5.99, 2.1, 6.08], [5.99, 6.32, 6.11], [5.95, 10.51, 6.05], [9.02, -6.36, 6.12], [9.0, 2.08, 6.08], [8.98, 6.31, 6.08], [3.01, -2.13, 6.07], [3.01, 2.1, 6.12], [11.97, 6.29, 6.1], [6.05, -2.12, 6.04], [8.97, -2.13, 6.13], [11.96, -0.03, 8.22], [11.96, 4.13, 8.22], [5.99, 4.18, 8.15], [5.93, 8.38, 8.11], [0.01, -0.05, 8.17], [8.97, -4.2, 8.24], [9.03, 4.14, 8.14], [8.95, 8.46, 8.3], [3.01, -0.08, 8.24], [2.97, 4.23, 8.2], [6.02, -4.26, 8.12], [5.97, -0.02, 8.13], [8.94, -0.08, 8.19], [12.05, 1.9, 10.81], [12.09, 6.14, 10.22], [5.93, 6.07, 10.47], [6.2, 10.53, 10.53], [8.91, -6.33, 10.41], [8.74, -2.08, 10.82], [9.08, 6.2, 10.3], [2.88, -3.72, 11.32], [3.02, 2.09, 10.45], [2.86, 6.31, 10.57], [5.65, -2.12, 10.38], [6.05, 2.16, 10.27], [8.94, 2.03, 10.28], [9.58, -5.55, 12.61], [6.61, -6.31, 12.56], [10.42, -2.59, 12.59], [7.36, -3.35, 12.68], [4.45, -4.24, 12.89], [11.09, 0.46, 12.64], [8.15, -0.39, 12.68], [5.18, -1.28, 12.62], [2.19, -2.05, 12.78], [11.82, 3.46, 12.68], [8.86, 2.59, 12.58], [5.9, 1.71, 12.62], [2.93, 0.95, 12.64], [-0.06, 0.08, 12.65], [9.58, 5.57, 12.6], [6.58, 4.73, 12.64], [3.61, 3.67, 12.66], [7.37, 7.55, 12.68], [4.52, 6.64, 12.52], [5.18, 9.69, 12.6], [7.85, -5.05, 13.28], [10.88, 6.72, 13.37], [8.66, -2.11, 13.21], [5.67, -2.94, 13.38], [8.62, 8.87, 13.43], [9.38, 0.87, 13.28], [6.41, 0.0, 13.29], [3.44, -0.79, 13.28], [6.38, 11.0, 13.25], [10.1, 3.85, 13.28], [7.14, 3.0, 13.27], [4.21, 2.08, 13.41], [1.19, 1.26, 13.36], [13.11, 4.66, 13.29], [7.87, 5.91, 13.36], [4.84, 4.99, 13.32], [1.88, 4.16, 13.28], [5.64, 8.01, 13.27], [11.66, -1.27, 13.13], [12.38, 1.71, 13.18], [1.9, 4.18, 15.17], [7.86, -5.07, 15.17], [11.63, -1.3, 15.1], [8.64, -2.13, 15.16], [5.66, -2.96, 15.25], [12.34, 1.68, 15.14], [9.37, 0.84, 15.16], [6.4, -0.0, 15.18], [3.42, -0.83, 15.18], [13.1, 4.64, 15.18], [10.11, 3.82, 15.16], [7.14, 2.97, 15.16], [4.18, 2.09, 15.24], [1.17, 1.25, 15.21], [10.87, 6.73, 15.23], [7.88, 5.9, 15.21], [4.88, 5.02, 15.18], [8.63, 8.85, 15.25], [5.64, 8.0, 15.16], [6.38, 10.96, 15.18], [9.12, -3.82, 15.79], [6.15, -4.66, 15.85], [9.89, -0.87, 15.74], [6.92, -1.7, 15.81], [3.91, -2.53, 15.83], [10.62, 2.11, 15.77], [7.65, 1.26, 15.79], [4.68, 0.39, 15.84], [1.67, -0.45, 15.8], [11.37, 5.03, 15.83], [8.39, 4.21, 15.82], [5.42, 3.35, 15.83], [2.42, 2.5, 15.83], [8.38, -6.76, 15.81], [9.13, 7.15, 15.85], [6.13, 6.3, 15.8], [3.15, 5.46, 15.77], [6.88, 9.26, 15.8], [3.9, 8.42, 15.74], [13.59, 2.93, 15.78], [3.16, 5.44, 17.67], [9.13, -3.84, 17.7], [3.89, 8.4, 17.65], [9.88, -0.89, 17.65], [6.91, -1.72, 17.7], [13.59, 2.91, 17.69], [10.62, 2.08, 17.68], [7.64, 1.24, 17.68], [4.66, 0.38, 17.72], [8.38, -6.77, 17.69], [11.36, 5.03, 17.71], [8.38, 4.2, 17.7], [5.41, 3.35, 17.7], [2.42, 2.5, 17.7], [6.15, -4.66, 17.73], [9.13, 7.15, 17.71], [6.14, 6.29, 17.68], [3.9, -2.55, 17.71], [6.88, 9.24, 17.7], [1.67, -0.46, 17.69], [10.37, -2.57, 18.3], [7.41, -3.4, 18.35], [11.11, 0.38, 18.27], [8.16, -0.46, 18.29], [5.16, -1.31, 18.34], [11.86, 3.33, 18.34], [8.89, 2.5, 18.32], [5.92, 1.65, 18.32], [2.91, 0.79, 18.32], [6.64, -6.37, 18.33], [9.64, 5.46, 18.33], [6.65, 4.6, 18.32], [3.67, 3.76, 18.3], [9.64, -5.54, 18.32], [4.41, -4.24, 18.31], [7.39, 7.54, 18.32], [4.4, 6.7, 18.27], [2.15, -2.15, 18.31], [5.14, 9.65, 18.3], [-0.08, -0.04, 18.3], [4.58, 4.22, 1.9], [4.45, 8.45, 1.94], [7.54, 0.02, 1.82], [7.53, 4.23, 1.86], [7.56, 8.45, 1.98], [1.55, 0.0, 1.89], [10.51, 0.0, 1.82], [10.48, 4.22, 1.84], [4.58, -4.21, 1.9], [4.5, 0.04, 1.9], [13.51, 4.21, 1.88], [7.49, -4.2, 1.86], [10.42, -4.22, 1.97], [4.52, 6.32, 3.99], [13.44, 2.1, 3.95], [7.51, 2.12, 3.97], [7.49, 6.32, 3.97], [7.5, 10.53, 3.97], [1.54, 2.1, 4.0], [10.49, 2.11, 3.98], [10.49, 6.32, 3.99], [4.52, -2.11, 3.99], [4.52, 2.11, 3.98], [7.52, -6.35, 4.02], [7.51, -2.11, 3.98], [10.47, -2.12, 4.02], [4.46, 8.41, 6.05], [13.45, 4.2, 6.07], [7.5, 4.2, 6.06], [7.52, 8.41, 6.07], [1.53, -0.03, 6.08], [10.46, -4.23, 6.09], [10.49, 4.19, 6.05], [4.5, -4.24, 6.08], [4.5, -0.02, 6.05], [4.5, 4.21, 6.08], [7.52, -4.26, 6.08], [7.5, -0.0, 6.05], [10.46, -0.03, 6.09], [13.46, 2.06, 8.28], [7.54, -6.36, 8.14], [7.51, 6.24, 8.17], [7.36, 10.49, 8.05], [1.52, 2.1, 8.27], [10.46, -2.13, 8.26], [10.44, 6.27, 8.14], [4.61, -2.16, 8.01], [4.46, 2.11, 8.22], [4.47, 6.26, 8.25], [7.43, -2.14, 8.28], [7.49, 2.07, 8.13], [10.49, 2.03, 8.23], [13.51, 4.07, 10.23], [7.42, -4.26, 10.18], [7.17, 8.07, 10.07], [10.42, -4.27, 10.26], [10.4, -0.05, 10.14], [4.74, -4.53, 10.14], [4.63, 0.2, 10.24], [4.39, 4.16, 10.18], [4.54, 8.31, 10.18], [7.35, -0.02, 10.18], [7.62, 4.17, 10.16], [10.44, 4.07, 10.27], [1.43, 0.18, 10.18], [3.05, -1.87, 9.99]], "top_of_the_easiest_route_A": [[2.56, -0.13, 22.76], [2.34, 4.07, 22.87], [5.43, -4.34, 22.7], [5.54, -0.12, 22.68], [5.48, 4.14, 22.74], [5.53, 8.17, 22.89], [8.44, -4.4, 22.74], [8.53, -0.26, 22.64], [8.54, 4.11, 22.5], [8.48, 8.36, 22.82], [11.59, -0.19, 22.7], [11.43, 4.07, 22.62], [-0.46, -0.21, 22.61], [4.41, 6.72, 20.15], [10.4, -2.6, 20.2], [5.14, 9.6, 20.2], [11.1, 0.33, 20.18], [8.13, -0.46, 20.19], [-0.07, -0.06, 20.18], [11.87, 3.26, 20.25], [8.86, 2.47, 20.21], [5.89, 1.64, 20.21], [9.65, -5.54, 20.23], [6.62, -6.36, 20.2], [9.64, 5.47, 20.21], [6.62, 4.6, 20.21], [3.66, 3.75, 20.2], [7.4, -3.44, 20.25], [4.38, -4.24, 20.2], [7.38, 7.55, 20.23], [5.14, -1.35, 20.23], [2.13, -2.16, 20.19], [2.94, 0.76, 20.23], [11.64, -1.34, 20.79], [8.68, -2.14, 20.94], [12.36, 1.54, 20.82], [9.38, 0.8, 20.83], [6.4, -0.06, 20.77], [13.06, 4.59, 20.89], [10.1, 3.76, 20.86], [7.15, 2.91, 20.88], [4.17, 2.05, 20.76], [7.91, -5.15, 20.81], [10.87, 6.75, 20.86], [7.9, 5.81, 20.84], [4.9, 5.03, 20.8], [1.95, 4.15, 20.78], [5.67, -3.04, 20.84], [8.62, 8.82, 20.77], [5.66, 7.93, 20.79], [3.4, -0.95, 20.83], [6.34, 10.91, 20.83], [1.18, 1.15, 20.88], [4.0, 2.0, 22.81], [3.91, 6.07, 22.73], [6.94, -2.29, 22.86], [7.03, 1.98, 22.83], [7.07, 6.16, 22.79], [6.97, 10.38, 22.79], [9.92, -2.25, 22.89], [9.95, 1.86, 22.8], [10.06, 6.24, 22.85], [3.98, -2.22, 22.8], [12.89, 1.96, 22.82], [7.03, -6.48, 22.89], [0.99, 1.92, 22.87], [3.06, 2.14, 1.88], [3.06, 6.3, 1.88], [6.02, -2.08, 1.88], [6.06, 2.11, 1.85], [6.04, 6.38, 1.78], [6.04, 10.52, 1.83], [9.0, -2.11, 1.91], [9.04, 2.11, 1.83], [9.05, 6.32, 1.84], [3.06, -2.1, 1.88], [11.99, 2.13, 1.86], [12.02, 6.29, 1.9], [9.01, -6.36, 1.9], [3.09, 4.21, 3.98], [12.0, -0.03, 3.98], [6.06, -0.02, 3.97], [6.08, 4.2, 3.96], [6.05, 8.43, 3.97], [0.08, -0.04, 3.98], [9.04, -0.02, 3.95], [9.04, 4.19, 3.96], [9.05, 8.4, 3.99], [3.05, -0.02, 3.98], [12.01, 4.18, 3.98], [6.05, -4.25, 3.96], [9.0, -4.27, 3.99], [3.24, 6.3, 5.9], [12.04, 2.06, 6.14], [6.08, 2.05, 6.08], [6.07, 6.3, 6.1], [6.06, 10.51, 6.12], [9.04, -6.4, 6.11], [9.04, 2.04, 6.1], [9.01, 6.27, 6.08], [3.05, -2.15, 6.1], [3.06, 2.06, 6.08], [12.03, 6.24, 6.09], [6.02, -2.16, 6.03], [9.05, -2.19, 6.12], [12.11, 0.04, 8.23], [11.99, 4.08, 8.24], [6.09, 4.16, 8.18], [6.08, 8.42, 8.24], [0.1, -0.08, 8.23], [9.02, -4.42, 8.12], [9.05, 4.12, 8.17], [9.01, 8.39, 8.15], [3.1, -0.08, 8.16], [3.06, 4.2, 8.15], [6.06, -4.33, 8.17], [6.03, -0.06, 8.12], [9.04, -0.24, 8.28], [12.08, 1.89, 10.88], [11.91, 6.23, 10.33], [6.15, 6.22, 10.5], [6.14, 10.68, 10.75], [9.05, -6.43, 10.39], [8.83, -1.55, 11.23], [9.19, 6.22, 10.3], [3.16, -2.19, 10.37], [3.19, 2.01, 10.45], [2.93, 6.21, 10.35], [5.94, -2.18, 10.41], [6.0, 2.12, 10.24], [8.99, 1.96, 10.34], [9.51, -5.51, 12.6], [6.59, -6.28, 12.6], [10.45, -2.49, 12.66], [7.31, -3.27, 12.68], [4.32, -4.2, 12.69], [10.98, 0.46, 12.71], [8.05, -0.27, 12.91], [5.14, -1.25, 12.61], [2.14, -2.14, 12.56], [11.78, 3.47, 12.72], [8.81, 2.61, 12.62], [5.83, 1.74, 12.61], [2.88, 0.94, 12.64], [-0.11, 0.08, 12.62], [9.54, 5.57, 12.62], [6.54, 4.75, 12.65], [3.56, 3.7, 12.65], [7.26, 7.5, 12.63], [4.32, 6.68, 12.54], [5.06, 9.68, 12.66], [7.81, -5.0, 13.29], [10.82, 6.78, 13.33], [8.6, -2.06, 13.35], [5.57, -2.94, 13.32], [8.53, 8.82, 13.26], [9.32, 0.95, 13.41], [6.3, 0.06, 13.35], [3.37, -0.82, 13.21], [6.35, 10.98, 13.16], [10.05, 3.88, 13.3], [7.08, 3.02, 13.27], [4.14, 2.1, 13.4], [1.14, 1.27, 13.32], [13.07, 4.68, 13.29], [7.82, 5.91, 13.38], [4.79, 5.02, 13.29], [1.84, 4.2, 13.26], [5.54, 7.99, 13.28], [11.59, -1.2, 13.34], [12.28, 1.73, 13.24], [1.86, 4.2, 15.17], [7.83, -5.04, 15.18], [11.58, -1.25, 15.2], [8.61, -2.09, 15.21], [5.6, -2.95, 15.21], [12.3, 1.7, 15.18], [9.34, 0.89, 15.26], [6.33, 0.02, 15.22], [3.37, -0.85, 15.14], [13.07, 4.66, 15.18], [10.07, 3.83, 15.19], [7.09, 2.98, 15.17], [4.12, 2.1, 15.23], [1.13, 1.27, 15.18], [10.83, 6.76, 15.2], [7.84, 5.9, 15.22], [4.83, 5.04, 15.18], [8.57, 8.84, 15.16], [5.58, 8.0, 15.16], [6.35, 10.95, 15.13], [9.09, -3.8, 15.82], [6.12, -4.64, 15.84], [9.85, -0.83, 15.82], [6.86, -1.69, 15.82], [3.85, -2.54, 15.78], [10.6, 2.14, 15.83], [7.59, 1.28, 15.83], [4.6, 0.4, 15.84], [1.62, -0.45, 15.77], [11.34, 5.06, 15.82], [8.35, 4.22, 15.84], [5.37, 3.37, 15.83], [2.38, 2.52, 15.82], [8.35, -6.74, 15.8], [9.09, 7.17, 15.82], [6.09, 6.31, 15.8], [3.11, 5.47, 15.8], [6.84, 9.26, 15.77], [3.87, 8.45, 15.8], [13.57, 2.94, 15.77], [3.13, 5.45, 17.68], [9.11, -3.83, 17.71], [3.88, 8.42, 17.68], [9.85, -0.87, 17.69], [6.87, -1.72, 17.71], [13.58, 2.92, 17.68], [10.6, 2.1, 17.71], [7.61, 1.25, 17.7], [4.62, 0.39, 17.72], [8.36, -6.76, 17.69], [11.35, 5.05, 17.71], [8.36, 4.2, 17.71], [5.38, 3.35, 17.7], [2.39, 2.5, 17.7], [6.12, -4.65, 17.72], [9.11, 7.16, 17.7], [6.12, 6.29, 17.68], [3.87, -2.56, 17.68], [6.86, 9.24, 17.68], [1.64, -0.46, 17.67], [10.35, -2.56, 18.32], [7.39, -3.4, 18.35], [11.1, 0.4, 18.3], [8.12, -0.45, 18.31], [5.13, -1.31, 18.33], [11.85, 3.35, 18.35], [8.87, 2.51, 18.33], [5.89, 1.66, 18.32], [2.88, 0.8, 18.32], [6.63, -6.36, 18.33], [9.62, 5.47, 18.33], [6.63, 4.61, 18.32], [3.65, 3.76, 18.3], [9.62, -5.53, 18.33], [4.39, -4.24, 18.31], [7.37, 7.54, 18.31], [4.38, 6.71, 18.28], [2.13, -2.14, 18.29], [5.13, 9.66, 18.3], [-0.1, -0.03, 18.29], [4.61, 4.21, 1.89], [4.47, 8.46, 1.94], [7.55, 0.01, 1.82], [7.56, 4.22, 1.85], [7.58, 8.44, 1.98], [1.56, -0.0, 1.89], [10.53, -0.0, 1.83], [10.5, 4.22, 1.84], [4.59, -4.22, 1.9], [4.53, 0.02, 1.91], [13.52, 4.2, 1.88], [7.5, -4.22, 1.85], [10.44, -4.23, 1.97], [4.66, 6.31, 3.88], [13.5, 2.08, 3.99], [7.56, 2.08, 3.97], [7.54, 6.31, 3.96], [7.53, 10.52, 3.98], [1.57, 2.09, 3.99], [10.53, 2.08, 4.0], [10.52, 6.29, 4.0], [4.53, -2.13, 3.98], [4.57, 2.09, 3.98], [7.54, -6.37, 4.01], [7.54, -2.14, 4.0], [10.49, -2.14, 3.98], [4.61, 8.44, 6.08], [13.51, 4.16, 6.11], [7.56, 4.16, 6.07], [7.54, 8.4, 6.07], [1.58, -0.05, 6.09], [10.56, -4.26, 6.03], [10.52, 4.16, 6.07], [4.57, -4.28, 6.07], [4.55, -0.04, 6.04], [4.61, 4.14, 6.07], [7.51, -4.28, 6.05], [7.58, -0.07, 6.07], [10.52, -0.02, 6.07], [13.58, 2.08, 8.34], [7.51, -6.48, 8.26], [7.55, 6.27, 8.24], [7.55, 10.51, 8.29], [1.64, 2.0, 8.26], [10.95, -2.01, 7.79], [10.5, 6.24, 8.09], [4.58, -2.2, 8.15], [4.53, 2.08, 8.15], [4.65, 6.28, 8.25], [7.57, 2.01, 8.18], [10.5, 1.99, 8.24], [13.46, 4.19, 10.25], [7.52, -4.38, 10.21], [7.58, 8.4, 10.21], [1.7, -0.0, 10.18], [10.65, -4.53, 10.29], [10.59, -0.04, 10.18], [4.54, -4.29, 10.11], [4.62, -0.02, 10.18], [4.54, 4.23, 10.18], [4.65, 8.32, 10.24], [7.31, 0.04, 10.22], [7.64, 4.13, 10.22], [10.47, 3.99, 10.29], [9.43, -2.56, 9.38], [7.33, -2.19, 8.1]]}, "notes_on_the_results": {"doubts": ["For the Al interstitial, at the interface: its lowest form has an atom on another element's site, and might come apart.", "For the Al interstitial, at the interface: its route along [001] passes a form with an atom on another element's site, and such routes weren't sought systematically.", "For the Al interstitial, at the interface: its route along [1-10] passes a form with an atom on another element's site, and such routes weren't sought systematically.", "For the Al interstitial, in the perfect crystal: its lowest form has an atom on another element's site, and might come apart.", "For the Al interstitial, in the perfect crystal: its route in any direction passes a form with an atom on another element's site, and such routes weren't sought systematically."]}, "run_times": ["search for forms and paths on the learned potential PET-MAD (317 atoms): 32,181 s on 16 vCPUs (AMD EPYC).", "r²SCAN relaxations of forms, paths and saddles in the DFT code, 32 runs (317 atoms): 167 to 5,621 s each on 16 vCPUs (AMD EPYC, Intel Xeon).", "search for forms and paths on the learned potential PET-MAD, 14 runs (129 to 317 atoms): 2 to 6,858 s each on 8 vCPUs (AMD EPYC, Intel Xeon).", "r²SCAN single point, with a search for lower electronic states, in the DFT code, 19 runs (129 to 433 atoms): 35 to 218 s each on one H100.", "PBEsol stresses of the perfect crystal, for its lattice, in the DFT code (2 atoms): 5 s on 16 vCPUs (AMD EPYC).", "PBEsol single point, with a search for lower electronic states, in the DFT code, 4 runs (128 to 317 atoms): 20 to 35 s each on one H100.", "RPBE stresses of the perfect crystal, for its lattice, in the DFT code (2 atoms): 5 s on 16 vCPUs (AMD EPYC).", "RPBE single point, with a search for lower electronic states, in the DFT code, 3 runs (317 atoms): 35 to 41 s each on one H100.", "r²SCAN single point, with a search for lower electronic states, in the DFT code, 5 runs (128 to 316 atoms): 28 to 113 s each on one H200.", "PBEsol single point, with a search for lower electronic states, in the DFT code, 3 runs (129 to 316 atoms): 25 to 36 s each on one H200.", "RPBE single point, with a search for lower electronic states, in the DFT code, 4 runs (128 to 316 atoms): 21 to 36 s each on one H200.", "r²SCAN relaxations of forms, paths and saddles in the DFT code, 7 runs (129 atoms): 92 to 1,612 s each on 8 vCPUs (AMD EPYC, Intel Xeon).", "r²SCAN relaxation (129 atoms): 191 s on 8 vCPUs (Intel Xeon).", "r²SCAN relaxation (433 atoms): 22 s on one H100."]}